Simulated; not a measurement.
{"property": "how strain changes a point defect's energies", "host": "3C-SiC", "formula": "SiC", "defect": "an interstitial H", "symbol": "H_i", "method": "Plane-wave PAW DFT, in a supercell of 256 sites with one k-point away from Γ, Gaussian smearing of 0.01 eV and no symmetry, at 0 K and without vibrations, dispersion or spin–orbit coupling. Each charge starts from its own lowest site, structure and spin, which a search of many sites, rebonded shapes and random moves had found in r²SCAN and HSE06, without strain and with an older build. HSE06 relaxed the atoms to 0.005 eV/Å without strain, and to 0.01 at each strain of the series. DD-r²SCAN and r²SCAN each moved the atoms again, without strain. Each method has its own lattice and elastic constants, and its cutoff's middle is 510 eV in HSE06, 570 eV in DD-r²SCAN and 570 eV in r²SCAN. DD-r²SCAN is a dielectric-dependent global hybrid on r²SCAN, whose 15.3% of exact exchange is the inverse of r²SCAN's optical permittivity. G₀W₀ gives only the slope of the host's gap, on r²SCAN's orbitals and lattice and among 6×6×6 k-points. Each relaxed cell was searched for lower electronic states. A strained one starts from the unstrained structure and magnetic order, so another form may come lower under strain. Dipoles come from the stress less the perfect supercell's, averaged over the defect's own symmetry. Charged formation energies have Kumagai and Oba's correction, with r²SCAN's static permittivity and its slope in the strain. Their dipoles take the band edge's own slope, in place of the program's estimated offset.", "known_error": "Against measurements, and as a share of their mean size, HSE06 missed the volumes of 12 dopants in Si, Ge, GaAs and diamond by 20% on average, the pressure shifts of 16 levels in Si, Ge, GaAs and InP by 19%, and the traceless dipoles of 6 defects in Si and diamond by 26%, with every clear sign right. Most of those levels' shifts are largely the band's own. No other host was checked, and so no oxide or nitride.", "definitions": "Strain and stress are positive in tension. The conventional cell's a lies along x and its b in the plane of x and y, and tensors are listed as xx, yy, zz, yz, xz and xy. The elastic dipole is minus the formation energy's slope in the strain, with the atoms' chemical potentials fixed. The relaxation volume is that energy's slope in the pressure, where 1 Å³ is 6.24 meV/GPa. It's the crystal's change of volume at a fixed number of sites. An atom's listed neighbours are only its nearest, and may leave out bonds that are over about a tenth longer. A charged defect's values depend on where its electrons go, and have the Fermi level tied to the valence band's top unless they name the conduction band. Where a strain splits either edge, dipoles and slopes take its mean, while the series takes the highest valence state and the lowest conduction one. Under biaxial strain the crystal is a film on the named plane with a free face, and under uniaxial stress a bar along the named direction with free sides, both by linear elasticity. Slopes are for the printed orientation under each equivalent plane or direction. The series takes at each sign the one that lowers the energy most, as if the defect could turn. Each charge is oriented and turned by itself, so the difference of two charges' printed slopes needn't be a level's.", "notes": [], "host_crystal": {"space_group": "F-43m", "a_b_c_Å": {"HSE06": [4.349, 4.349, 4.349], "DD-r²SCAN": [4.344, 4.344, 4.344], "r²SCAN": [4.357, 4.357, 4.357]}, "volume_per_atom_Å3": {"HSE06": 10.28, "DD-r²SCAN": 10.25, "r²SCAN": 10.34}, "bulk_modulus_GPa": {"HSE06": 232, "DD-r²SCAN": 235, "r²SCAN": 226}, "elastic_constants_in_HSE06_GPa": {"C11": 416, "C12": 140, "C44": 259}, "band_gap_eV": {"HSE06": 2.22, "DD-r²SCAN": 2.6, "r²SCAN": 1.72}, "gap_under_pressure_meV_per_GPa": {"HSE06": -2.6, "DD-r²SCAN": -1.9, "r²SCAN": -2.8, "G₀W₀": -0.7}, "dipole_to_add_per_unit_charge_for_the_conduction_band_in_HSE06_eV": [-0.6, -0.6, -0.6, 0.0, 0.0, 0.0]}, "states": [{"charge": 1, "net_spin_μB": 0, "structure_in_HSE06": {"point_group_within_0.04_Å": "m", "in_words": "One H lies between the sites, with 1 C at 1.11 Å.", "nearest_atoms_Å": ["H 0.00 0.00 0.00", "C 0.55 -0.80 0.54"]}, "Bader_charges_and_volumes_in_HSE06": "H +0.15 e and 2.2 Å³; the perfect host's C -2.86 e and 16.3 Å³; the perfect host's Si +2.86 e and 4.3 Å³", "elastic_dipole_eV": {"HSE06": [3.0, 1.9, 3.0, 1.9, -2.1, 1.9], "DD-r²SCAN": [3.3, 1.8, 3.3, 1.9, -2.1, 1.9], "r²SCAN": [3.5, 2.0, 3.5, 1.8, -2.1, 1.8]}, "relaxation_volume_Å3": {"HSE06": 1.8, "DD-r²SCAN": 1.9, "r²SCAN": 2.1}, "relaxation_volume_with_the_Fermi_level_at_the_conduction_band_Å3": {"HSE06": 1.4, "DD-r²SCAN": 1.6, "r²SCAN": 1.6}, "slopes_of_the_formation_energy": {"meV_per_%_of_biaxial_strain": {"(0 0 1), (1 0 0)": {"HSE06": -29, "DD-r²SCAN": -29, "r²SCAN": -32}, "(0 1 0)": {"HSE06": -48, "DD-r²SCAN": -53, "r²SCAN": -56}}, "meV_per_%_of_strain_under_uniaxial_stress": {"[1 1 0], [0 1 1]": {"HSE06": -34, "DD-r²SCAN": -33, "r²SCAN": -34}, "[1 -1 0], [0 1 -1]": {"HSE06": 3, "DD-r²SCAN": 2, "r²SCAN": 0}, "[1 0 -1]": {"HSE06": -45, "DD-r²SCAN": -48, "r²SCAN": -50}, "[1 0 1]": {"HSE06": -6, "DD-r²SCAN": -8, "r²SCAN": -10}}}}, {"charge": -1, "net_spin_μB": 0, "structure_in_HSE06": {"point_group_within_0.04_Å": "-43m", "in_words": "One H lies between the sites, with 4 Si at 1.81 Å.", "nearest_atoms_Å": ["H 0.00 0.00 0.00", "Si -1.04 1.04 -1.04", "Si -1.04 -1.04 1.04", "Si 1.04 1.04 1.04", "Si 1.04 -1.04 -1.04"]}, "Bader_charges_and_volumes_in_HSE06": "H -0.71 e and 4.3 Å³", "elastic_dipole_eV": {"HSE06": [3.6, 3.6, 3.6, 0.0, 0.0, 0.0], "DD-r²SCAN": [3.7, 3.7, 3.7, 0.0, 0.0, 0.0], "r²SCAN": [3.4, 3.4, 3.4, 0.0, 0.0, 0.0]}, "relaxation_volume_Å3": {"HSE06": 2.5, "DD-r²SCAN": 2.5, "r²SCAN": 2.4}, "relaxation_volume_with_the_Fermi_level_at_the_conduction_band_Å3": {"HSE06": 2.9, "DD-r²SCAN": 2.8, "r²SCAN": 2.9}, "slopes_of_the_formation_energy": {"meV_per_%_of_biaxial_strain": {"(0 0 1), (0 1 0), (1 0 0)": {"HSE06": -48, "DD-r²SCAN": -49, "r²SCAN": -46}}, "meV_per_%_of_strain_under_uniaxial_stress": {"[1 1 0], [1 -1 0], [1 0 -1], [0 1 1], [0 1 -1], [1 0 1]": {"HSE06": -25, "DD-r²SCAN": -26, "r²SCAN": -25}}}}], "levels": [{"transition": "(+1/-1)", "above_the_valence_band_eV": {"HSE06": 1.75, "DD-r²SCAN": 1.86, "r²SCAN": 1.3}, "growth_of_its_distance_from_the_valence_band_meV_per_GPa": {"HSE06": 2, "DD-r²SCAN": 2, "r²SCAN": 1}, "growth_of_its_distance_from_the_conduction_band_meV_per_GPa": {"HSE06": -5, "DD-r²SCAN": -4, "r²SCAN": -4}}], "agreement_of_the_methods": "Each of the defect's volumes and slopes has 3 methods. Of the 12 that aren't close to zero, they agree on every sign, and their range is a median 10% of the largest size.", "series_in_HSE06": {"hydrostatic_pressure": {"volume_change_%": [-1.5, 0.0, 1.5], "pressure_GPa": [3.59, 0.0, -3.37], "band_gap_eV": [2.214, 2.224, 2.232], "charge_+1": {"change_in_formation_energy_meV": [40, 0, -40], "the_same_at_the_conduction_band_meV": [30, 0, -32], "mean_distance_from_H_to_its_1_nearest_C_Å": [1.11, 1.111, 1.112]}, "charge_-1": {"change_in_formation_energy_meV": [54, 0, -53], "mean_distance_from_H_to_its_4_nearest_Si_Å": [1.802, 1.81, 1.819]}, "(+1/-1)_above_the_valence_band_eV": [1.754, 1.746, 1.74]}, "biaxial_strain_on_(0 0 1)_unless_another_is_named": {"strain_%": [-2.0, -1.0, 0.0, 1.0, 2.0], "stress_GPa": [-9.89, -4.78, 0.0, 4.47, 8.65], "volume_change_per_unit_strain": 1.33, "band_gap_eV": [2.02, 2.123, 2.224, 2.052, 1.89], "rise_of_the_valence_top_beyond_its_mean_slope_meV": [89, 42, 0, 77, 153], "what_spin–orbit_coupling_would_add_to_that_rise_meV": [0, 0, 0, -4, -4], "charge_+1": {"plane": ["(0 0 1)", "(0 0 1)", null, "(0 1 0)", "(0 1 0)"], "change_in_formation_energy_meV": [130, 64, 0, 23, 34], "the_same_at_the_conduction_band_meV": [-74, -36, 0, -149, -299], "mean_distance_from_H_to_its_1_nearest_C_Å": [1.111, 1.111, 1.111, 1.112, 1.111]}, "charge_-1": {"change_in_formation_energy_meV": [15, 8, 0, -123, -240], "mean_distance_from_H_to_its_4_nearest_Si_Å": [1.796, 1.803, 1.81, 1.818, 1.826]}, "(+1/-1)_above_the_valence_band_eV": [1.689, 1.718, 1.746, 1.673, 1.609]}, "uniaxial_stress_along_[1 1 0]_unless_another_is_named": {"strain_%": [-1.0, 0.0, 1.0], "stress_GPa": [-5.02, 0.0, 4.76], "volume_change_per_unit_strain": 0.7, "band_gap_eV": [2.122, 2.224, 2.128], "rise_of_the_valence_top_beyond_its_mean_slope_meV": [70, 0, 40], "what_spin–orbit_coupling_would_add_to_that_rise_meV": [-5, 0, -4], "charge_+1": {"direction": ["[1 -1 0]", null, "[1 0 -1]"], "change_in_formation_energy_meV": [63, 0, -7], "the_same_at_the_conduction_band_meV": [-38, 0, -103], "mean_distance_from_H_to_its_1_nearest_C_Å": [1.11, 1.111, 1.111]}, "charge_-1": {"change_in_formation_energy_meV": [-46, 0, -67], "mean_distance_from_H_to_its_4_nearest_Si_Å": [1.807, 1.81, 1.814]}, "(+1/-1)_above_the_valence_band_eV": [1.692, 1.746, 1.716]}}, "run_times": ["HSE06 relaxation and search for lower states of the perfect supercell, in the DFT code (256 atoms): 37 s on one H200.", "HSE06 relaxation and search for lower states, in the DFT code, 2 runs (257 atoms): 35 to 42 s each on one H200.", "HSE06 relaxations and searches for lower states under strain of the perfect supercell, in the DFT code, 4 runs (256 atoms): 50 to 97 s each on one H200.", "HSE06 relaxations and searches for lower states under strain of the perfect supercell, in the DFT code, 2 runs (256 atoms): 57 to 106 s each on one H100.", "HSE06 relaxations and searches for lower states under strain, in the DFT code, 2 runs (257 atoms): 191 to 210 s each on one H200.", "DD-r²SCAN relaxation and search for lower states of the perfect supercell, in the DFT code (256 atoms): 44 s on one H200.", "DD-r²SCAN relaxation and search for lower states, in the DFT code, 2 runs (257 atoms): 39 to 53 s each on one H200.", "r²SCAN relaxation and search for lower states of the perfect supercell, in the DFT code (256 atoms): 160 s on 8 vCPUs (AMD EPYC).", "r²SCAN relaxation and search for lower states, in the DFT code, 2 runs (257 atoms): 162 to 170 s each on 8 vCPUs (AMD EPYC)."]}